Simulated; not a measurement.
{"material": "P6₃/mmc Hf(0001) on R-3 Te₄O₉(0001)", "family": "metals on semiconductors and insulators", "design": {"substrate": "Te4O9", "film": "Hf", "fit": 1}, "method": "Our DFT code. r²SCAN+rVV10 with PAW at 480 eV and a dipole correction, on two stoichiometric slabs that meet at one interface, in vacuum. A metal's slab is about 12 Å thick, and another's about 18 to 22 Å, or less in the densest crystals. The learned potential PET-MAD, with D3, thins the strained film, relaxes each slab's far face, and searches the placings of a few stored endings. It moves a magnetic metal, and some other magnets, only as a whole, and those thin as a usual metal does. For up to three pairs of endings, DFT then relaxes up to 6 Å on each side of the interface, with the rest of the film rigid, and the same atoms of each slab alone. The values are those of the pair with the highest work of separation less the cost of its two cuts, which is the potential's less what the bare slabs gain in DFT. Band edges are the unstrained bulk crystals' in HSE06, plus spin–orbit shifts from r²SCAN in VASP where an element is as heavy as Cu (in a magnet, only with Se, Br, Te or I). They are lined up by the atoms' potentials in each slab's middle, and followed to the interface along any field there. Where a metal's carriers enter r²SCAN's own bands, they are read just behind the relaxed atoms. The crystals were relaxed once beforehand in VASP's r²SCAN+rVV10, and PET-MAD ranked their faces.", "check_against_measurements": {"summary": "The barriers were compared with published measurements on 249 pairs, whatever face was measured and with a pair's two barriers related by its measured gap, and were 0.45 eV off for electrons and 0.53 for holes (root mean square), with the largest misses on wide gaps. Their differences between two substrates under one metal beat predicting none, though for electrons only narrowly without the gaps of over 5 eV, but those between two metals on one substrate didn't: they were 0.44 eV off against 0.38, though 70% of those measured at 0.2 eV or more had the right sign. The works were compared with those of 62 pairs, mostly from liquid drops on ceramics or glass and then raised by 28% (the median by which the solid metals' calculated surface energies exceed their liquids' measured surface tensions), and were 0.76 J/m² too high on average, most of all on nitrides, SiC and diamond, and their differences were worse than predicting none (1.04 against 0.54 J/m²). The dipole is unchecked. Where two metals' barriers were calculated to differ by 0.65 eV or more, the measured difference was typically a third of that, so a ranking of metals is the calculation's, and may not hold in real contacts. The 25 electron barriers that were calculated at 0.6 eV or less, with 1.5 eV or more for holes, were 0.5 eV too low on average. About a fifth of the library was added after this comparison: most of its magnets, ordered alloys and semimetals, every crystal of over 24 atoms, and those with Pr, Nd or a noble gas. Eleven electron barriers with those metals, seven of them Cr's, were then 0.77 eV off, or 0.43 without Cr on BN, which was 2.2 eV too low. Three more were stopped unfinished.", "properties": {"electron barrier": {"bar": "missed, with an error in a change of substrate of 0.63 eV, against a bar of 0.40 and 1.31 for predicting no change", "least_change_taken_as_resolved": "0.65 eV"}, "hole barrier": {"bar": "missed, with an error in a change of substrate of 0.80 eV, against a bar of 0.40 and 1.71 for predicting no change", "least_change_taken_as_resolved": "0.8 eV"}}, "failed": {"a barrier's change between two metals on one substrate": "an error of 0.44 eV, against a bar of 0.40 and 0.38 for predicting no change", "work of separation": "an error in a change of 1.04 J/m², against a bar of 0.45 and 0.54 for predicting no change"}}, "known_limit": "Against measurements of liquid metals on crystals with a gap, this method's works of separation did worse than predicting no change. They are those of ideal, clean faces, and can be many times the measured ones, above all on diamond, SiC and nitrides.", "no_result": "In the learned potential PET-MAD the two crystals' atoms mix at once, so the search found no abrupt interface.", "run_times": ["r²SCAN+rVV10 potentials and edges of a bulk crystal in our DFT code (26 atoms): 13 s on 16 vCPUs (AMD EPYC).", "HSE06 band edges of a bulk crystal in our DFT code (26 atoms): 14 s on 60 vCPUs (Intel Xeon)."]}